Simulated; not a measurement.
{"reaction": "Ru(Me-amd)2(CO)2 + H → Ru(CH3NC(CH2)NCH3)(Me-amd)(CO)2 + H2", "what": "Abstraction in the gas: H takes H from C.", "abbreviations": {"Me-amd": "N,N'-dimethylacetamidinate, C4H9N2"}, "about": "One reaction of two uncharged molecules in the gas. The first is a precursor for atomic layer or chemical vapour deposition, a fragment of one or the product of its earlier exchanges, and the other a co-reactant, etchant, by-product or radical that it may meet. Such reactions run where doses overlap, and are only analogues of those on a surface. The reaction was listed by rule, so the same pair may react faster in another way, and its molecules may never have been made. Each is taken as a monomer, though some, such as BH3 and many of Al's, dimerise. Formulas show which atoms are joined, and no multiple bonds.", "method": {"program": "PySCF 2.15.1, in Gaussian basis sets with density fitting. Elements beyond Kr have scalar-relativistic core potentials, and lighter ones no relativity.", "search": "The learned potential OrbMol-v2 searched each molecule's shapes, conformers and spins. It sought the path from random guesses with the bonds half made, and by drawing the free molecules together, and followed each saddle down on both sides. Isomers of one complex are taken to interconvert freely.", "structures": "The lowest few forms of each molecule and the lowest path's saddles were relaxed in ωB97X-D3(BJ), in def2-TZVP with def2-SVP on C and H. So were that path's intermediates, and the reactants' complex and the deepest one where the potential binds them by over 34 kJ/mol, in one whole spin. That functional also gave the harmonic vibrations (by finite differences), the dipoles, the Mayer bond orders and the Hirshfeld charges, whose free atoms are spherical, spin-restricted Hartree–Fock ones.", "energies": "Single points on those structures in def2-TZVPD, with no counterpoise correction. ωB97M-V is the main method, and each molecule has the spin that is lowest in it. Open shells are unrestricted, and so is a singlet saddle, pair's complex or molecule with a partly filled d shell, where ωB97X-D3(BJ) finds that lower. Those states were tested for stability only in that functional, from which the others start. The d⁰ molecules of Cr, Ru and Os were tested too, unless a doubt says otherwise, but are taken as open shells only where all four functionals prefer that by 8 kJ/mol or more, since exact exchange favours it. Other singlet molecules are restricted and untested. r²SCAN has no exact exchange, and usually puts barriers too low. Spin–orbit coupling is left out, but for the levels of free O, OH and halogen atoms, which are from separate first-order PBE0 runs in our DFT code.", "thermal_terms": "Ideal gases at 1 bar, of rigid rotors with unscaled harmonic vibrations, each in one conformer. The entropy of modes under about 100 cm⁻¹ is damped by Grimme's formula. All the methods share these terms.", "rates": "Transition-state theory from the free reactants over each saddle, with Eckart's tunnelling. That is in series with their meeting, as hard spheres 5 Å across, and with the products' parting, by detailed balance with such a meeting (or for a single product, with its falling apart at kT/h). They're forward rates, in the limit of high pressure, with any complex in a steady state. An error of 10 kJ/mol changes one eightfold at 300 °C. The shared entropies' error can be tenfold too, and isn't in the spread."}, "known_errors": ["Against measurements on small molecules, ωB97M-V missed three of our five marks. Its reaction enthalpies are off by 7 kJ/mol on average (8%) in 27 cases with no transition metal, which passed, and by 20 (24%) in 14 with one, which missed. Its 16 rates of abstraction are off threefold on average, which passed. Its 12 other rates are off twentyfold, and their changes between like cases by 106%, which missed. The worst are its only two of transition metals: Ti(NMe2)4 with NH3 is ten million times too slow, for no known reason, and Fe(CO)4 with H2, which changes spin, 20,000 times too fast. Its 20 activation energies are off by 7 kJ/mol (42%), which missed. In that order CCSD(T), which lacks that Ti case, is off by 6%, 16%, elevenfold, eightfold and 21%. Four more cases have no calculated rate. Nearly all the rates are of silanes and germanes, and none is of Mo, W, Ru, Rh or Ir, nor of an exchange between centres, a silylation, an addition to an oxo or a transfer of O.", "In 47 random cases with a rate, most of them small, a separate search from other random starts gave one over ten times higher in 1 (2%), by 300,000 times, and over ten times lower in 2.", "DFT refines only the potential's lowest saddle for a stage, unless that fails. "], "molecules": {"Ru(Me-amd)2(CO)2": {"spin": "singlet", "reacting_bonds": ["C–H 1.10 Å, order 0.95"], "charges_e": ["Ru +0.42", "C -0.10"], "dipole_D": 4.55, "symmetry_number": 2}, "H": {"spin": "doublet", "dipole_D": 0.0, "symmetry_number": 1}, "Ru(CH3NC(CH2)NCH3)(Me-amd)(CO)2": {"spin": "doublet", "charges_e": ["Ru +0.42"], "dipole_D": 4.25, "symmetry_number": 1}, "H2": {"spin": "singlet", "reacting_bonds": ["H–H 0.76 Å, order 1.00"], "dipole_D": 0.0, "symmetry_number": 2}}, "reaction_enthalpy_at_298_K_kJ_mol": {"ωB97M-V": -29.9, "PW6B95-D3(BJ)": -39.3, "PBE0-D3(BJ)": -31.8, "r²SCAN-D4": -57.0, "range": "27.1 kJ/mol, 69% of their mean size", "signs": "agree"}, "of_which_zero_point_kJ_mol": -9.1, "reaction_entropy_at_298_K_J_mol_K": 15.2, "ωB97M-V_reaction_free_energy_at_1_bar_kJ_mol": {"100 °C": -36.1, "200 °C": -38.4, "300 °C": -41.1, "400 °C": -43.8}, "paths": [{"whole_spin": "doublet", "tries": 224, "path": "The lowest found. A lower one may exist.", "stages": [{"saddle_between": "the reactants' complex and the products' complex, by descents on the potential, whose saddle is like this one", "imaginary_mode_cm-1": "1473i", "enthalpy_over_the_free_reactants_at_298_K_kJ_mol": {"ωB97M-V": 31.5, "PW6B95-D3(BJ)": 20.7, "PBE0-D3(BJ)": 16.3, "r²SCAN-D4": -2.6, "range": "34.1 kJ/mol, 192% of their mean size", "signs": "differ"}, "of_which_zero_point_kJ_mol": -6.3, "entropy_at_298_K_J_mol_K": -97.2, "parting": ["C–H 1.34 Å, order 0.49"], "forming": ["H–H 0.95 Å, order 0.50"], "charge_on_the_first_reactants_atoms_e": 0.01, "spin_on_them": 0.57, "structure_Å": "Ru 0.00 0.00 0.00; C -1.63 2.34 1.72; H -1.25 3.10 1.03; H -2.70 2.17 1.47; H -1.59 2.76 2.74; N -0.83 1.15 1.58; C -0.95 0.08 2.36; C -1.77 0.05 3.63; H -1.59 0.96 4.22; H -1.54 -0.82 4.25; H -2.84 0.02 3.37; N -0.29 -0.94 1.84; C -0.26 -2.29 2.32; H -1.03 -2.92 1.84; H 0.72 -2.75 2.08; H -0.40 -2.36 3.41; C -3.25 -0.65 -0.17; H -3.74 0.08 0.50; H -3.98 -0.91 -0.96; H -3.07 -1.56 0.42; N -2.00 -0.18 -0.69; C -1.87 0.86 -1.50; C -3.00 1.55 -2.17; H -2.73 2.15 -3.06; H -3.90 0.94 -2.32; H -3.43 2.49 -1.33; N -0.60 1.23 -1.58; C -0.09 2.39 -2.26; H -0.63 2.59 -3.20; H -0.14 3.30 -1.64; H 0.97 2.22 -2.51; C 1.74 0.56 0.40; O 2.79 0.94 0.64; C 0.61 -1.37 -1.12; O 0.96 -2.23 -1.79; H -3.76 3.17 -0.74"}], "lowest_complexes_found": [{"what": "the reactants' complex", "enthalpy_over_the_free_reactants_at_298_K_kJ_mol": {"ωB97M-V": 0.4, "PW6B95-D3(BJ)": -1.7, "PBE0-D3(BJ)": -2.2, "r²SCAN-D4": -3.5, "range": "3.9 kJ/mol, of values near zero", "signs": "too near zero to tell"}, "entropy_at_298_K_J_mol_K": -63.6, "parting": ["C–H 1.10 Å, order 0.95"], "forming": ["H–H 3.20 Å, order 0.00"], "charge_on_the_first_reactants_atoms_e": -0.01, "spin_on_them": 0.03}]}], "rates": {"°C": [100, 200, 300, 400], "log10_rate_constant_cm3_per_molecule_and_s": {"ωB97M-V": [-15.2, -14.4, -13.8, -13.3], "PW6B95-D3(BJ)": [-13.8, -13.2, -12.8, -12.5], "PBE0-D3(BJ)": [-13.2, -12.7, -12.4, -12.1], "r²SCAN-D4": [-11.1, -11.0, -10.9, -10.8], "range": [4.1, 3.4, 2.9, 2.5]}, "ωB97M-V_log10_chance_per_collision": [-6.6, -5.8, -5.2, -4.8], "ωB97M-V_limited_at_300_°C_by": "a saddle", "ωB97M-V_tunnelling_factor_at_the_highest_saddle": [4.6, 2.5, 1.9, 1.6]}, "run_times": ["search over shapes, conformers and spins, with the learned potential OrbMol-v2, 2 runs (34 to 35 atoms): 324 to 506 s each on 16 vCPUs (AMD EPYC).", "ωB97X-D3(BJ) relaxations and vibrations, and single points in four functionals, in PySCF, 2 runs (34 to 35 atoms): 7,007 to 8,772 s each on 32 vCPUs (AMD EPYC).", "ωB97X-D3(BJ) relaxations and vibrations, and single points in four functionals, in PySCF, 2 runs (1 to 2 atoms): 3 to 8 s each on 4 vCPUs (AMD EPYC).", "search over shapes, conformers and spins, with the learned potential OrbMol-v2 (2 atoms): 12 s on 4 vCPUs (Intel Xeon).", "search for a reaction's path, with the learned potential OrbMol-v2, 2 runs (36 atoms): 1,074 to 2,741 s each on 16 vCPUs (AMD EPYC, Intel Xeon).", "ωB97X-D3(BJ) saddle search and vibrations, and single points in four functionals, in PySCF (36 atoms): 7,418 s on 32 vCPUs (AMD EPYC).", "ωB97X-D3(BJ) relaxation of a complex, its vibrations, and single points in four functionals, in PySCF (36 atoms): 12,219 s on 32 vCPUs (AMD EPYC)."]}